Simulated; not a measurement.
{"series": "Ordered monolayers: R = 1H,1H,2H,2H-perfluorodecyl; bare tetragonal SrTiO₃(001), TiO₂-ended; 2.20 molecules per nm²", "what_changes": "the head", "about": "These values are gathered from the members' own records, and the series may have further members that aren't given here. A pair of members is compared in the methods that have both. The methods disagree on it if two put it in opposite orders, each by more than any stated margin, and it's otherwise too close to tell if one is within that margin. Signs are counted likewise. A percentage is null where the mean size is within the margin. Agreement between methods doesn't show that they're right.", "quantities": [{"quantity": "the energy of the equation, per molecule, in eV", "methods_and_checks": ["Plane-wave PAW DFT in VASP 6.6.1, at 0 K with no vibrations. rev-vdW-DF2 relaxed the structures, and r²SCAN+rVV10, optB88-vdW and BEEF-vdW are single points on those. These calculations missed our marks against measured monolayers, as their changes of work function are off by 69 to 87%, mostly too negative, and their energies are unchecked. A second, harder search of 55 random layers found a packing over 0.1 eV lower for 3 of them, by up to 0.3 eV (16%). It moved their changes of work function, which depend strongly on the packing, by about 0.14 eV (12%) on average, and by up to 1.6 eV."], "members": [{"member": "R–COOH → RCOO* + H*", "rev-vdW-DF2": -2.69, "r²SCAN+rVV10": -3.12, "optB88-vdW": -3.25, "BEEF-vdW": -2.48}, {"member": "R–NH₂ → RNH₂*", "rev-vdW-DF2": -1.95, "r²SCAN+rVV10": -2.25, "optB88-vdW": -2.48, "BEEF-vdW": -1.79}, {"member": "R–OH → RO* + H*", "rev-vdW-DF2": -2.1, "r²SCAN+rVV10": -2.45, "optB88-vdW": -2.59, "BEEF-vdW": -1.98}, {"member": "R–PO(OH)₂ → RPO₃H* + H*", "rev-vdW-DF2": -3.57, "r²SCAN+rVV10": -4.04, "optB88-vdW": -4.13, "BEEF-vdW": -3.29}, {"member": "R–SH → RS* + H*", "rev-vdW-DF2": -1.75, "r²SCAN+rVV10": -2.08, "optB88-vdW": -2.27, "BEEF-vdW": -1.63}], "agreement": {"margin": 0.1, "all methods": {"on_each_member's_sign": {"agree": 5, "disagree": 0}, "on_each_pair's_order": {"agree": 10, "disagree": 0}}, "r²SCAN+rVV10 against rev-vdW-DF2": {"on_each_member's_sign": {"agree": 5, "disagree": 0}, "on_each_pair's_order": {"agree": 10, "disagree": 0}, "mean_difference": -0.376, "mean_absolute_difference_as_percent_of_the_mean_size": 15.6, "mean_absolute_difference_in_changes_between_members_as_percent_of_their_mean_size": 10.0}, "optB88-vdW against rev-vdW-DF2": {"on_each_member's_sign": {"agree": 5, "disagree": 0}, "on_each_pair's_order": {"agree": 10, "disagree": 0}, "mean_difference": -0.532, "mean_absolute_difference_as_percent_of_the_mean_size": 22.1, "mean_absolute_difference_in_changes_between_members_as_percent_of_their_mean_size": 4.1}, "BEEF-vdW against rev-vdW-DF2": {"on_each_member's_sign": {"agree": 5, "disagree": 0}, "on_each_pair's_order": {"agree": 10, "disagree": 0}, "mean_difference": 0.178, "mean_absolute_difference_as_percent_of_the_mean_size": 7.4, "mean_absolute_difference_in_changes_between_members_as_percent_of_their_mean_size": 9.4}}}, {"quantity": "the change of work function, in eV", "methods_and_checks": ["Plane-wave PAW DFT in VASP 6.6.1, at 0 K with no vibrations. rev-vdW-DF2 relaxed the structures, and r²SCAN+rVV10, optB88-vdW and BEEF-vdW are single points on those. These calculations missed our marks against measured monolayers, as their changes of work function are off by 69 to 87%, mostly too negative, and their energies are unchecked. A second, harder search of 55 random layers found a packing over 0.1 eV lower for 3 of them, by up to 0.3 eV (16%). It moved their changes of work function, which depend strongly on the packing, by about 0.14 eV (12%) on average, and by up to 1.6 eV."], "members": [{"member": "R–COOH → RCOO* + H*", "rev-vdW-DF2": -0.28, "r²SCAN+rVV10": -0.23, "optB88-vdW": -0.27, "BEEF-vdW": -0.21}, {"member": "R–NH₂ → RNH₂*", "rev-vdW-DF2": -0.97, "r²SCAN+rVV10": -0.95, "optB88-vdW": -0.97, "BEEF-vdW": -0.97}, {"member": "R–OH → RO* + H*", "rev-vdW-DF2": 0.07, "r²SCAN+rVV10": 0.16, "optB88-vdW": 0.07, "BEEF-vdW": 0.12}, {"member": "R–PO(OH)₂ → RPO₃H* + H*", "rev-vdW-DF2": -0.02, "r²SCAN+rVV10": 0.04, "optB88-vdW": -0.01, "BEEF-vdW": 0.03}, {"member": "R–SH → RS* + H*", "rev-vdW-DF2": 0.61, "r²SCAN+rVV10": 0.73, "optB88-vdW": 0.61, "BEEF-vdW": 0.66}], "agreement": {"margin": 0.3, "all methods": {"on_each_member's_sign": {"agree": 2, "disagree": 0, "too_close_to_tell": 3}, "on_each_pair's_order": {"agree": 8, "disagree": 0, "too_close_to_tell": 2}}, "r²SCAN+rVV10 against rev-vdW-DF2": {"on_each_member's_sign": {"agree": 2, "disagree": 0, "too_close_to_tell": 3}, "on_each_pair's_order": {"agree": 8, "disagree": 0, "too_close_to_tell": 2}, "mean_difference": 0.068, "mean_absolute_difference_as_percent_of_the_mean_size": 17.4, "mean_absolute_difference_in_changes_between_members_as_percent_of_their_mean_size": 6.8}, "optB88-vdW against rev-vdW-DF2": {"on_each_member's_sign": {"agree": 2, "disagree": 0, "too_close_to_tell": 3}, "on_each_pair's_order": {"agree": 8, "disagree": 0, "too_close_to_tell": 2}, "mean_difference": 0.004, "mean_absolute_difference_as_percent_of_the_mean_size": 1.0, "mean_absolute_difference_in_changes_between_members_as_percent_of_their_mean_size": 0.9}, "BEEF-vdW against rev-vdW-DF2": {"on_each_member's_sign": {"agree": 2, "disagree": 0, "too_close_to_tell": 3}, "on_each_pair's_order": {"agree": 8, "disagree": 0, "too_close_to_tell": 2}, "mean_difference": 0.044, "mean_absolute_difference_as_percent_of_the_mean_size": 11.3, "mean_absolute_difference_in_changes_between_members_as_percent_of_their_mean_size": 4.0}}}]}